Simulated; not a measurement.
{"series": "Thermal ALD on tetragonal WSi₂(112) with SiHCl3 and then H2", "what_changes": "the metal's precursor", "about": "These values are gathered from the members' own records, and the series may have further members that aren't given here. A pair of members is compared in the methods that have both. The methods disagree on it if two put it in opposite orders, each by more than any stated margin, and it's otherwise too close to tell if one is within that margin. Signs are counted likewise. A percentage is null where the mean size is within the margin. Agreement between methods doesn't show that they're right.", "quantities": [{"quantity": "the lowest temperature at which the precursor by itself goes on depositing its metal, or a carbide, nitride, oxide or phosphide of it, in K", "methods_and_checks": ["Our own mean-field simulations of thermal ALD on one face of the film, every 25 °C from 50 to 650 °C, with rate constants from plane-wave DFT: rev-vdW-DF2's structures and vibrations, and each functional's single points. Doses are 10 Pa of the precursor for 2 s and 100 Pa of each co-reactant for 10 s. optB88-vdW is close kin to rev-vdW-DF2, and RPBE has no dispersion, which can give a molecule a false barrier to landing. The model has only the film's own surface and buries free carbon only where a quantity says so, so it can miss the decomposition that ends a real window. It assumes that by-products never return, so that an uphill cycle can run, that a dose of Si or B limits itself, and that just one layer of a compound film can react in a cycle, and mixes freely. It also assumes that H and a co-reactant's own species don't crowd the precursor's, though in DFT's layers they do. Many windows rest on that, so a note gives rev-vdW-DF2's value with shared crowding where it differs. Each cycle has its own list of steps, whose choice can change a carbon-bearing precursor's growth hundreds of times, and decide whether there is any. A full layer can jam, since a step's products need their whole size in it, which can give a false lack of growth. Growth can be very sensitive to those sizes: making one residue 7% smaller cut one cycle's a hundredfold, and giving fragments that differ only in H their own sizes, in place of one, moved some onsets by over 200 K, in several functionals alike. Growth counts as the film's where it's near its composition, the precursor doesn't go on depositing with its residues, and no one foreign solid stays favoured, with over one atom a nm² of its foreign elements on the face, through all the doses (in unlimited growth, the precursor's) of the last cycle, or of most of the last ones where they swing. One usually is after some dose, so a real film may be impure. Growth doesn't count as self-limited where a longer dose of the precursor, or of a co-reactant with Al or Zn, was found to raise the deposit steeply, to several layers. All four functionals put every checked deposition from a halide, a carbonyl or RuO4 too far uphill, by about half of its enthalpy's mean size, so a lack of growth, or etching, may be false even where they agree. This model missed our pass mark against published processes (70% of each outcome right, and temperatures within 50 K, better than guessing their median and 75% in order). So did an earlier version, whose cases guided its changes. It ran at its own doses, on flat faces, and is fitted to no case, but wasn't built blind to any. Growth counted, self-limited or not, at any temperature that the paper tried, unless one foreign solid stayed favoured. The figures are rev-vdW-DF2's. Its new cases are too few for a pass. Of 6 processes that grew the metal, it grew it in 3, but all of those are just old cases with one more dose. In 6 that grew an oxide or a nitride, it grew no metal, but nothing else either. For 7 precursors, its temperatures of decomposition were a mean 219 K from the published ones (42% of the absolute temperature; +162 K with its sign), or 120 K (23%; +40 K) if their carbon can become graphite, against 85 K for guessing their median. Many of the published ones are only upper bounds, and one is disputed. On the old cases, which are no test of the changes, it grew the metal in 19 of the 24 that did (RPBE in 4, and rev-vdW-DF2 in 2 if every adsorbate crowds every other), and wrongly in 3 of the 11 that didn't. It was off by 78 K (16%; +58 K) in 18 lowest reported temperatures of growth, against 47 K for guessing, and by 267 K (50%; +255 K) in 8 of decomposition, or 126 K (24%; +37 K) with graphite, against 86 K. Temperatures outside 50 to 650 °C count as those ends, and without graphite 9 of the 15 precursors didn't decompose below 650 °C. Most of the processes that grew the metal burn the ligands of Ru, Rh or Ir, and none confirms the model's growth from a chloride, or of a silicide or an aluminide. The model also missed our pass mark on published processes for Co, Cu, Ni, Pt, W and four nitrides, with no silicide or aluminide among them. They were listed beforehand, but the model was then changed after runs on closely related cycles, and a few weren't calculated. In rev-vdW-DF2 it grew the metal in 13 of 15 that did (7 if every adsorbate crowds every other, and 4 in RPBE), though two of those were only a Cu precursor's own decomposition. The count stayed at 13 until more of nitrogen's steps were added, which made it 14, but that came after these results had been seen, so the gain is no test. It grew the metal in just 2 of 12 more that had been set aside as poorer tests. It grew a conducting nitride in 2 of 10 that did, and only from 450 °C. Of 28 that gave an oxide, another nitride or nothing, it wrongly grew the conductor in 11 (4 with that crowding), and nothing in 14. With O₂ or O₃ as the only co-reactant, all 12 processes of Co, Cu, Ni and W really gave oxides, but it gave the metal in 7. It was off by a mean 122 K (23% of the absolute temperature; +89 K with its sign) in 11 lowest reported temperatures of growth, most of all on the nitrides, against 79 K for guessing their median. In 11 temperatures of decomposition, many only bounds and none on Cu or Ni, it was off by 264 K (51%; +264 K), or 135 K (26%; +84 K) with graphite, against 66 K. Those figures count as 650 °C the 2 that didn't grow below that, and the 7 that didn't decompose (1 with graphite)."], "members": [{"member": "W((CH3)3CN)2(N(CH3)2)2", "note": "No temperature can be given in RPBE. Any metal from the precursor by itself grows at this compound face's rates, though it would soon cover the face, so such growth may be false. The precursor's carbon has no sink in the model's main runs, so any that stays shuts the face, and limits the growth by assumption. A lack of deposition by the precursor alone, or a window's upper end, is therefore no sign that it's stable. In the other limit, if its carbon can also become graphite with no barrier, which may be too easy, the precursor alone first goes on depositing at 600 °C in rev-vdW-DF2. Only bare C atoms and chains become graphite, so any other fragments can jam the face, and delay that by over 100 K. Near or below the simulated amounts of N*, DFT's layers rebuild the face or react, so their saturation is unsure, and a real face may go on reacting.", "rev-vdW-DF2": 873.0, "r²SCAN+rVV10": 873.0, "optB88-vdW": 873.0}, {"member": "W(C6H6)2", "note": "No temperature can be given in rev-vdW-DF2, r²SCAN+rVV10, optB88-vdW and RPBE. The precursor's carbon has no sink in the model's main runs, so any that stays shuts the face, and limits the growth by assumption. A lack of deposition by the precursor alone, or a window's upper end, is therefore no sign that it's stable. In the other limit, if its carbon can also become graphite with no barrier, which may be too easy, the precursor alone first goes on depositing at 650 °C in rev-vdW-DF2. Only bare C atoms and chains become graphite, so any other fragments can jam the face, and delay that by over 100 K."}, {"member": "W(CH3)6", "note": "No temperature can be given in RPBE. With shared crowding, 573 K. Any metal from the precursor by itself grows at this compound face's rates, though it would soon cover the face, so such growth may be false. The precursor's carbon has no sink in the model's main runs, so any that stays shuts the face, and limits the growth by assumption. A lack of deposition by the precursor alone, or a window's upper end, is therefore no sign that it's stable. In the other limit, if its carbon can also become graphite with no barrier, which may be too easy, the precursor alone first goes on depositing at 275 °C in rev-vdW-DF2. Only bare C atoms and chains become graphite, so any other fragments can jam the face, and delay that by over 100 K. Near or below the simulated amounts of CHC*, DFT's layers rebuild the face or react, so their saturation is unsure, and a real face may go on reacting.", "rev-vdW-DF2": 548.0, "r²SCAN+rVV10": 523.0, "optB88-vdW": 573.0}, {"member": "W(CO)6", "note": "No temperature can be given in RPBE. Any metal from the precursor by itself grows at this compound face's rates, though it would soon cover the face, so such growth may be false. The precursor's carbon has no sink in the model's main runs, so any that stays shuts the face, and limits the growth by assumption. A lack of deposition by the precursor alone, or a window's upper end, is therefore no sign that it's stable. In the other limit, if its carbon can also become graphite with no barrier, which may be too easy, the precursor alone first goes on depositing at 250 °C in rev-vdW-DF2. Only bare C atoms and chains become graphite, so any other fragments can jam the face, and delay that by over 100 K.", "rev-vdW-DF2": 523.0, "r²SCAN+rVV10": 573.0, "optB88-vdW": 523.0}, {"member": "WBr5", "note": "None up to 923 K in r²SCAN+rVV10 and optB88-vdW. Any metal from the precursor by itself grows at this compound face's rates, though it would soon cover the face, so such growth may be false. WBr4 (which is assumed to be as volatile as WCl4) leaves as fast as its vapour pressure in the model allows at 150 °C in rev-vdW-DF2; 200 °C in optB88-vdW. That rate is an upper bound, and the pressure can be several powers of ten off, so any etching, onset or end of growth there is unsure. Near or below the simulated amounts of Br*, DFT's layers rebuild the face or react, so their saturation is unsure, and a real face may go on reacting.", "rev-vdW-DF2": 923.0, "RPBE": 623.0}, {"member": "WCl5", "note": "None up to 923 K in rev-vdW-DF2, r²SCAN+rVV10, optB88-vdW and RPBE. WCl4 leaves as fast as its vapour pressure in the model allows at 125 °C in rev-vdW-DF2; 75 °C in r²SCAN+rVV10. That rate is an upper bound, and the pressure can be several powers of ten off, so any etching, onset or end of growth there is unsure. Near or below the simulated amounts of Cl*, DFT's layers rebuild the face or react, so their saturation is unsure, and a real face may go on reacting."}, {"member": "WCl6", "note": "None up to 923 K in rev-vdW-DF2, r²SCAN+rVV10, optB88-vdW and RPBE. Near or below the simulated amounts of Cl*, DFT's layers rebuild the face or react, so their saturation is unsure, and a real face may go on reacting."}, {"member": "WF6", "note": "None up to 923 K in rev-vdW-DF2, r²SCAN+rVV10, optB88-vdW and RPBE. Near or below the simulated amounts of F*, DFT's layers rebuild the face or react, so their saturation is unsure, and a real face may go on reacting."}, {"member": "WO2Cl2", "note": "None up to 923 K in rev-vdW-DF2, r²SCAN+rVV10, optB88-vdW and RPBE. SiO leaves as fast as its vapour pressure in the model allows at 550 °C in rev-vdW-DF2; 425 °C in RPBE. That rate is an upper bound, and the pressure can be several powers of ten off, so any etching, onset or end of growth there is unsure. In rev-vdW-DF2 WO2Cl2's dose is over 10,000 times its vapour pressure at 50 °C, so it would probably just condense there. The model doesn't let it, so any growth there may be false. Near or below the simulated amounts of O*, DFT's layers rebuild the face or react, so their saturation is unsure, and a real face may go on reacting."}, {"member": "WOCl4", "note": "None up to 923 K in rev-vdW-DF2, r²SCAN+rVV10, optB88-vdW and RPBE. WOCl3 leaves as fast as its vapour pressure in the model allows at 150 °C in optB88-vdW. That rate is an upper bound, and the pressure can be several powers of ten off, so any etching, onset or end of growth there is unsure. Near or below the simulated amounts of O*, DFT's layers rebuild the face or react, so their saturation is unsure, and a real face may go on reacting."}, {"member": "WOF4", "note": "None up to 923 K in rev-vdW-DF2, r²SCAN+rVV10, optB88-vdW and RPBE. Near or below the simulated amounts of F* and O*, DFT's layers rebuild the face or react, so their saturation is unsure, and a real face may go on reacting."}], "agreement": {"margin": 25.0, "all methods but RPBE": {"on_each_member's_sign": {"agree": 3, "disagree": 0}, "on_each_pair's_order": {"agree": 2, "disagree": 1}}, "all methods": {"on_each_member's_sign": {"agree": 4, "disagree": 0}, "on_each_pair's_order": {"agree": 2, "disagree": 1}}, "r²SCAN+rVV10 against rev-vdW-DF2": {"on_each_member's_sign": {"agree": 3, "disagree": 0}, "on_each_pair's_order": {"agree": 2, "disagree": 0, "too_close_to_tell": 1}, "mean_difference": 8.33, "mean_absolute_difference_as_percent_of_the_mean_size": 3.9, "mean_absolute_difference_in_changes_between_members_as_percent_of_their_mean_size": 21.4}, "optB88-vdW against rev-vdW-DF2": {"on_each_member's_sign": {"agree": 3, "disagree": 0}, "on_each_pair's_order": {"agree": 2, "disagree": 0, "too_close_to_tell": 1}, "mean_difference": 8.33, "mean_absolute_difference_as_percent_of_the_mean_size": 1.3, "mean_absolute_difference_in_changes_between_members_as_percent_of_their_mean_size": 7.1}}}, {"quantity": "the lowest temperature at which one dose of the precursor by itself leaves a C atom a nm² in broken ligands, in K", "methods_and_checks": ["Our own mean-field simulations of thermal ALD on one face of the film, every 25 °C from 50 to 650 °C, with rate constants from plane-wave DFT: rev-vdW-DF2's structures and vibrations, and each functional's single points. Doses are 10 Pa of the precursor for 2 s and 100 Pa of each co-reactant for 10 s. optB88-vdW is close kin to rev-vdW-DF2, and RPBE has no dispersion, which can give a molecule a false barrier to landing. The model has only the film's own surface and buries free carbon only where a quantity says so, so it can miss the decomposition that ends a real window. It assumes that by-products never return, so that an uphill cycle can run, that a dose of Si or B limits itself, and that just one layer of a compound film can react in a cycle, and mixes freely. It also assumes that H and a co-reactant's own species don't crowd the precursor's, though in DFT's layers they do. Many windows rest on that, so a note gives rev-vdW-DF2's value with shared crowding where it differs. Each cycle has its own list of steps, whose choice can change a carbon-bearing precursor's growth hundreds of times, and decide whether there is any. A full layer can jam, since a step's products need their whole size in it, which can give a false lack of growth. Growth can be very sensitive to those sizes: making one residue 7% smaller cut one cycle's a hundredfold, and giving fragments that differ only in H their own sizes, in place of one, moved some onsets by over 200 K, in several functionals alike. Growth counts as the film's where it's near its composition, the precursor doesn't go on depositing with its residues, and no one foreign solid stays favoured, with over one atom a nm² of its foreign elements on the face, through all the doses (in unlimited growth, the precursor's) of the last cycle, or of most of the last ones where they swing. One usually is after some dose, so a real film may be impure. Growth doesn't count as self-limited where a longer dose of the precursor, or of a co-reactant with Al or Zn, was found to raise the deposit steeply, to several layers. All four functionals put every checked deposition from a halide, a carbonyl or RuO4 too far uphill, by about half of its enthalpy's mean size, so a lack of growth, or etching, may be false even where they agree. This model missed our pass mark against published processes (70% of each outcome right, and temperatures within 50 K, better than guessing their median and 75% in order). So did an earlier version, whose cases guided its changes. It ran at its own doses, on flat faces, and is fitted to no case, but wasn't built blind to any. Growth counted, self-limited or not, at any temperature that the paper tried, unless one foreign solid stayed favoured. The figures are rev-vdW-DF2's. Its new cases are too few for a pass. Of 6 processes that grew the metal, it grew it in 3, but all of those are just old cases with one more dose. In 6 that grew an oxide or a nitride, it grew no metal, but nothing else either. For 7 precursors, its temperatures of decomposition were a mean 219 K from the published ones (42% of the absolute temperature; +162 K with its sign), or 120 K (23%; +40 K) if their carbon can become graphite, against 85 K for guessing their median. Many of the published ones are only upper bounds, and one is disputed. On the old cases, which are no test of the changes, it grew the metal in 19 of the 24 that did (RPBE in 4, and rev-vdW-DF2 in 2 if every adsorbate crowds every other), and wrongly in 3 of the 11 that didn't. It was off by 78 K (16%; +58 K) in 18 lowest reported temperatures of growth, against 47 K for guessing, and by 267 K (50%; +255 K) in 8 of decomposition, or 126 K (24%; +37 K) with graphite, against 86 K. Temperatures outside 50 to 650 °C count as those ends, and without graphite 9 of the 15 precursors didn't decompose below 650 °C. Most of the processes that grew the metal burn the ligands of Ru, Rh or Ir, and none confirms the model's growth from a chloride, or of a silicide or an aluminide. The model also missed our pass mark on published processes for Co, Cu, Ni, Pt, W and four nitrides, with no silicide or aluminide among them. They were listed beforehand, but the model was then changed after runs on closely related cycles, and a few weren't calculated. In rev-vdW-DF2 it grew the metal in 13 of 15 that did (7 if every adsorbate crowds every other, and 4 in RPBE), though two of those were only a Cu precursor's own decomposition. The count stayed at 13 until more of nitrogen's steps were added, which made it 14, but that came after these results had been seen, so the gain is no test. It grew the metal in just 2 of 12 more that had been set aside as poorer tests. It grew a conducting nitride in 2 of 10 that did, and only from 450 °C. Of 28 that gave an oxide, another nitride or nothing, it wrongly grew the conductor in 11 (4 with that crowding), and nothing in 14. With O₂ or O₃ as the only co-reactant, all 12 processes of Co, Cu, Ni and W really gave oxides, but it gave the metal in 7. It was off by a mean 122 K (23% of the absolute temperature; +89 K with its sign) in 11 lowest reported temperatures of growth, most of all on the nitrides, against 79 K for guessing their median. In 11 temperatures of decomposition, many only bounds and none on Cu or Ni, it was off by 264 K (51%; +264 K), or 135 K (26%; +84 K) with graphite, against 66 K. Those figures count as 650 °C the 2 that didn't grow below that, and the 7 that didn't decompose (1 with graphite)."], "members": [{"member": "W((CH3)3CN)2(N(CH3)2)2", "note": "None up to 923 K in RPBE. Perhaps lower in optB88-vdW. With shared crowding, 473 K. Any metal from the precursor by itself grows at this compound face's rates, though it would soon cover the face, so such growth may be false. The precursor's carbon has no sink in the model's main runs, so any that stays shuts the face, and limits the growth by assumption. A lack of deposition by the precursor alone, or a window's upper end, is therefore no sign that it's stable. In the other limit, if its carbon can also become graphite with no barrier, which may be too easy, the precursor alone first goes on depositing at 600 °C in rev-vdW-DF2. Only bare C atoms and chains become graphite, so any other fragments can jam the face, and delay that by over 100 K. Near or below the simulated amounts of N*, DFT's layers rebuild the face or react, so their saturation is unsure, and a real face may go on reacting.", "rev-vdW-DF2": 498.0, "r²SCAN+rVV10": 423.0, "optB88-vdW": 323.0}, {"member": "W(C6H6)2", "note": "None up to 923 K in RPBE. Perhaps lower in rev-vdW-DF2, r²SCAN+rVV10 and optB88-vdW. The precursor's carbon has no sink in the model's main runs, so any that stays shuts the face, and limits the growth by assumption. A lack of deposition by the precursor alone, or a window's upper end, is therefore no sign that it's stable. In the other limit, if its carbon can also become graphite with no barrier, which may be too easy, the precursor alone first goes on depositing at 650 °C in rev-vdW-DF2. Only bare C atoms and chains become graphite, so any other fragments can jam the face, and delay that by over 100 K.", "rev-vdW-DF2": 323.0, "r²SCAN+rVV10": 323.0, "optB88-vdW": 323.0}, {"member": "W(CH3)6", "note": "None up to 923 K in RPBE. With shared crowding, 673 K. Any metal from the precursor by itself grows at this compound face's rates, though it would soon cover the face, so such growth may be false. The precursor's carbon has no sink in the model's main runs, so any that stays shuts the face, and limits the growth by assumption. A lack of deposition by the precursor alone, or a window's upper end, is therefore no sign that it's stable. In the other limit, if its carbon can also become graphite with no barrier, which may be too easy, the precursor alone first goes on depositing at 275 °C in rev-vdW-DF2. Only bare C atoms and chains become graphite, so any other fragments can jam the face, and delay that by over 100 K. Near or below the simulated amounts of CHC*, DFT's layers rebuild the face or react, so their saturation is unsure, and a real face may go on reacting.", "rev-vdW-DF2": 473.0, "r²SCAN+rVV10": 473.0, "optB88-vdW": 498.0}, {"member": "W(CO)6", "note": "None up to 923 K in rev-vdW-DF2, r²SCAN+rVV10, optB88-vdW and RPBE. Any metal from the precursor by itself grows at this compound face's rates, though it would soon cover the face, so such growth may be false. The precursor's carbon has no sink in the model's main runs, so any that stays shuts the face, and limits the growth by assumption. A lack of deposition by the precursor alone, or a window's upper end, is therefore no sign that it's stable. In the other limit, if its carbon can also become graphite with no barrier, which may be too easy, the precursor alone first goes on depositing at 250 °C in rev-vdW-DF2. Only bare C atoms and chains become graphite, so any other fragments can jam the face, and delay that by over 100 K."}], "agreement": {"margin": 25.0, "all methods": {"on_each_member's_sign": {"agree": 3, "disagree": 0}, "on_each_pair's_order": {"agree": 1, "disagree": 0, "too_close_to_tell": 2}}, "r²SCAN+rVV10 against rev-vdW-DF2": {"on_each_member's_sign": {"agree": 3, "disagree": 0}, "on_each_pair's_order": {"agree": 2, "disagree": 0, "too_close_to_tell": 1}, "mean_difference": -25.0, "mean_absolute_difference_as_percent_of_the_mean_size": 5.8, "mean_absolute_difference_in_changes_between_members_as_percent_of_their_mean_size": 42.9}, "optB88-vdW against rev-vdW-DF2": {"on_each_member's_sign": {"agree": 3, "disagree": 0}, "on_each_pair's_order": {"agree": 1, "disagree": 0, "too_close_to_tell": 2}, "mean_difference": -50.0, "mean_absolute_difference_as_percent_of_the_mean_size": 15.5, "mean_absolute_difference_in_changes_between_members_as_percent_of_their_mean_size": 114.3}}}, {"quantity": "the lowest temperature at which the precursor by itself goes on depositing if its carbon can also become graphite with no barrier, in K", "methods_and_checks": ["Our own mean-field simulations of thermal ALD on one face of the film, every 25 °C from 50 to 650 °C, with rate constants from plane-wave DFT: rev-vdW-DF2's structures and vibrations, and each functional's single points. Doses are 10 Pa of the precursor for 2 s and 100 Pa of each co-reactant for 10 s. optB88-vdW is close kin to rev-vdW-DF2, and RPBE has no dispersion, which can give a molecule a false barrier to landing. The model has only the film's own surface and buries free carbon only where a quantity says so, so it can miss the decomposition that ends a real window. It assumes that by-products never return, so that an uphill cycle can run, that a dose of Si or B limits itself, and that just one layer of a compound film can react in a cycle, and mixes freely. It also assumes that H and a co-reactant's own species don't crowd the precursor's, though in DFT's layers they do. Many windows rest on that, so a note gives rev-vdW-DF2's value with shared crowding where it differs. Each cycle has its own list of steps, whose choice can change a carbon-bearing precursor's growth hundreds of times, and decide whether there is any. A full layer can jam, since a step's products need their whole size in it, which can give a false lack of growth. Growth can be very sensitive to those sizes: making one residue 7% smaller cut one cycle's a hundredfold, and giving fragments that differ only in H their own sizes, in place of one, moved some onsets by over 200 K, in several functionals alike. Growth counts as the film's where it's near its composition, the precursor doesn't go on depositing with its residues, and no one foreign solid stays favoured, with over one atom a nm² of its foreign elements on the face, through all the doses (in unlimited growth, the precursor's) of the last cycle, or of most of the last ones where they swing. One usually is after some dose, so a real film may be impure. Growth doesn't count as self-limited where a longer dose of the precursor, or of a co-reactant with Al or Zn, was found to raise the deposit steeply, to several layers. All four functionals put every checked deposition from a halide, a carbonyl or RuO4 too far uphill, by about half of its enthalpy's mean size, so a lack of growth, or etching, may be false even where they agree. This model missed our pass mark against published processes (70% of each outcome right, and temperatures within 50 K, better than guessing their median and 75% in order). So did an earlier version, whose cases guided its changes. It ran at its own doses, on flat faces, and is fitted to no case, but wasn't built blind to any. Growth counted, self-limited or not, at any temperature that the paper tried, unless one foreign solid stayed favoured. The figures are rev-vdW-DF2's. Its new cases are too few for a pass. Of 6 processes that grew the metal, it grew it in 3, but all of those are just old cases with one more dose. In 6 that grew an oxide or a nitride, it grew no metal, but nothing else either. For 7 precursors, its temperatures of decomposition were a mean 219 K from the published ones (42% of the absolute temperature; +162 K with its sign), or 120 K (23%; +40 K) if their carbon can become graphite, against 85 K for guessing their median. Many of the published ones are only upper bounds, and one is disputed. On the old cases, which are no test of the changes, it grew the metal in 19 of the 24 that did (RPBE in 4, and rev-vdW-DF2 in 2 if every adsorbate crowds every other), and wrongly in 3 of the 11 that didn't. It was off by 78 K (16%; +58 K) in 18 lowest reported temperatures of growth, against 47 K for guessing, and by 267 K (50%; +255 K) in 8 of decomposition, or 126 K (24%; +37 K) with graphite, against 86 K. Temperatures outside 50 to 650 °C count as those ends, and without graphite 9 of the 15 precursors didn't decompose below 650 °C. Most of the processes that grew the metal burn the ligands of Ru, Rh or Ir, and none confirms the model's growth from a chloride, or of a silicide or an aluminide. The model also missed our pass mark on published processes for Co, Cu, Ni, Pt, W and four nitrides, with no silicide or aluminide among them. They were listed beforehand, but the model was then changed after runs on closely related cycles, and a few weren't calculated. In rev-vdW-DF2 it grew the metal in 13 of 15 that did (7 if every adsorbate crowds every other, and 4 in RPBE), though two of those were only a Cu precursor's own decomposition. The count stayed at 13 until more of nitrogen's steps were added, which made it 14, but that came after these results had been seen, so the gain is no test. It grew the metal in just 2 of 12 more that had been set aside as poorer tests. It grew a conducting nitride in 2 of 10 that did, and only from 450 °C. Of 28 that gave an oxide, another nitride or nothing, it wrongly grew the conductor in 11 (4 with that crowding), and nothing in 14. With O₂ or O₃ as the only co-reactant, all 12 processes of Co, Cu, Ni and W really gave oxides, but it gave the metal in 7. It was off by a mean 122 K (23% of the absolute temperature; +89 K with its sign) in 11 lowest reported temperatures of growth, most of all on the nitrides, against 79 K for guessing their median. In 11 temperatures of decomposition, many only bounds and none on Cu or Ni, it was off by 264 K (51%; +264 K), or 135 K (26%; +84 K) with graphite, against 66 K. Those figures count as 650 °C the 2 that didn't grow below that, and the 7 that didn't decompose (1 with graphite)."], "members": [{"member": "W((CH3)3CN)2(N(CH3)2)2", "note": "No temperature can be given in RPBE. Any metal from the precursor by itself grows at this compound face's rates, though it would soon cover the face, so such growth may be false. The precursor's carbon has no sink in the model's main runs, so any that stays shuts the face, and limits the growth by assumption. A lack of deposition by the precursor alone, or a window's upper end, is therefore no sign that it's stable. In the other limit, if its carbon can also become graphite with no barrier, which may be too easy, the precursor alone first goes on depositing at 600 °C in rev-vdW-DF2. Only bare C atoms and chains become graphite, so any other fragments can jam the face, and delay that by over 100 K. Near or below the simulated amounts of N*, DFT's layers rebuild the face or react, so their saturation is unsure, and a real face may go on reacting.", "rev-vdW-DF2": 873.0, "r²SCAN+rVV10": 873.0, "optB88-vdW": 873.0}, {"member": "W(C6H6)2", "note": "No temperature can be given in r²SCAN+rVV10, optB88-vdW and RPBE. The precursor's carbon has no sink in the model's main runs, so any that stays shuts the face, and limits the growth by assumption. A lack of deposition by the precursor alone, or a window's upper end, is therefore no sign that it's stable. In the other limit, if its carbon can also become graphite with no barrier, which may be too easy, the precursor alone first goes on depositing at 650 °C in rev-vdW-DF2. Only bare C atoms and chains become graphite, so any other fragments can jam the face, and delay that by over 100 K.", "rev-vdW-DF2": 923.0}, {"member": "W(CH3)6", "note": "No temperature can be given in RPBE. With shared crowding, 573 K. Any metal from the precursor by itself grows at this compound face's rates, though it would soon cover the face, so such growth may be false. The precursor's carbon has no sink in the model's main runs, so any that stays shuts the face, and limits the growth by assumption. A lack of deposition by the precursor alone, or a window's upper end, is therefore no sign that it's stable. In the other limit, if its carbon can also become graphite with no barrier, which may be too easy, the precursor alone first goes on depositing at 275 °C in rev-vdW-DF2. Only bare C atoms and chains become graphite, so any other fragments can jam the face, and delay that by over 100 K. Near or below the simulated amounts of CHC*, DFT's layers rebuild the face or react, so their saturation is unsure, and a real face may go on reacting.", "rev-vdW-DF2": 548.0, "r²SCAN+rVV10": 523.0, "optB88-vdW": 573.0}, {"member": "W(CO)6", "note": "No temperature can be given in RPBE. Any metal from the precursor by itself grows at this compound face's rates, though it would soon cover the face, so such growth may be false. The precursor's carbon has no sink in the model's main runs, so any that stays shuts the face, and limits the growth by assumption. A lack of deposition by the precursor alone, or a window's upper end, is therefore no sign that it's stable. In the other limit, if its carbon can also become graphite with no barrier, which may be too easy, the precursor alone first goes on depositing at 250 °C in rev-vdW-DF2. Only bare C atoms and chains become graphite, so any other fragments can jam the face, and delay that by over 100 K.", "rev-vdW-DF2": 523.0, "r²SCAN+rVV10": 573.0, "optB88-vdW": 523.0}], "agreement": {"margin": 25.0, "all methods": {"on_each_member's_sign": {"agree": 3, "disagree": 0}, "on_each_pair's_order": {"agree": 2, "disagree": 1}}, "r²SCAN+rVV10 against rev-vdW-DF2": {"on_each_member's_sign": {"agree": 3, "disagree": 0}, "on_each_pair's_order": {"agree": 2, "disagree": 0, "too_close_to_tell": 1}, "mean_difference": 8.33, "mean_absolute_difference_as_percent_of_the_mean_size": 3.9, "mean_absolute_difference_in_changes_between_members_as_percent_of_their_mean_size": 21.4}, "optB88-vdW against rev-vdW-DF2": {"on_each_member's_sign": {"agree": 3, "disagree": 0}, "on_each_pair's_order": {"agree": 2, "disagree": 0, "too_close_to_tell": 1}, "mean_difference": 8.33, "mean_absolute_difference_as_percent_of_the_mean_size": 1.3, "mean_absolute_difference_in_changes_between_members_as_percent_of_their_mean_size": 7.1}}}, {"quantity": "the width of the film's window of self-limited growth up to 400 °C, in K (25 for each temperature in it)", "methods_and_checks": ["Our own mean-field simulations of thermal ALD on one face of the film, every 25 °C from 50 to 650 °C, with rate constants from plane-wave DFT: rev-vdW-DF2's structures and vibrations, and each functional's single points. Doses are 10 Pa of the precursor for 2 s and 100 Pa of each co-reactant for 10 s. optB88-vdW is close kin to rev-vdW-DF2, and RPBE has no dispersion, which can give a molecule a false barrier to landing. The model has only the film's own surface and buries free carbon only where a quantity says so, so it can miss the decomposition that ends a real window. It assumes that by-products never return, so that an uphill cycle can run, that a dose of Si or B limits itself, and that just one layer of a compound film can react in a cycle, and mixes freely. It also assumes that H and a co-reactant's own species don't crowd the precursor's, though in DFT's layers they do. Many windows rest on that, so a note gives rev-vdW-DF2's value with shared crowding where it differs. Each cycle has its own list of steps, whose choice can change a carbon-bearing precursor's growth hundreds of times, and decide whether there is any. A full layer can jam, since a step's products need their whole size in it, which can give a false lack of growth. Growth can be very sensitive to those sizes: making one residue 7% smaller cut one cycle's a hundredfold, and giving fragments that differ only in H their own sizes, in place of one, moved some onsets by over 200 K, in several functionals alike. Growth counts as the film's where it's near its composition, the precursor doesn't go on depositing with its residues, and no one foreign solid stays favoured, with over one atom a nm² of its foreign elements on the face, through all the doses (in unlimited growth, the precursor's) of the last cycle, or of most of the last ones where they swing. One usually is after some dose, so a real film may be impure. Growth doesn't count as self-limited where a longer dose of the precursor, or of a co-reactant with Al or Zn, was found to raise the deposit steeply, to several layers. All four functionals put every checked deposition from a halide, a carbonyl or RuO4 too far uphill, by about half of its enthalpy's mean size, so a lack of growth, or etching, may be false even where they agree. This model missed our pass mark against published processes (70% of each outcome right, and temperatures within 50 K, better than guessing their median and 75% in order). So did an earlier version, whose cases guided its changes. It ran at its own doses, on flat faces, and is fitted to no case, but wasn't built blind to any. Growth counted, self-limited or not, at any temperature that the paper tried, unless one foreign solid stayed favoured. The figures are rev-vdW-DF2's. Its new cases are too few for a pass. Of 6 processes that grew the metal, it grew it in 3, but all of those are just old cases with one more dose. In 6 that grew an oxide or a nitride, it grew no metal, but nothing else either. For 7 precursors, its temperatures of decomposition were a mean 219 K from the published ones (42% of the absolute temperature; +162 K with its sign), or 120 K (23%; +40 K) if their carbon can become graphite, against 85 K for guessing their median. Many of the published ones are only upper bounds, and one is disputed. On the old cases, which are no test of the changes, it grew the metal in 19 of the 24 that did (RPBE in 4, and rev-vdW-DF2 in 2 if every adsorbate crowds every other), and wrongly in 3 of the 11 that didn't. It was off by 78 K (16%; +58 K) in 18 lowest reported temperatures of growth, against 47 K for guessing, and by 267 K (50%; +255 K) in 8 of decomposition, or 126 K (24%; +37 K) with graphite, against 86 K. Temperatures outside 50 to 650 °C count as those ends, and without graphite 9 of the 15 precursors didn't decompose below 650 °C. Most of the processes that grew the metal burn the ligands of Ru, Rh or Ir, and none confirms the model's growth from a chloride, or of a silicide or an aluminide. The model also missed our pass mark on published processes for Co, Cu, Ni, Pt, W and four nitrides, with no silicide or aluminide among them. They were listed beforehand, but the model was then changed after runs on closely related cycles, and a few weren't calculated. In rev-vdW-DF2 it grew the metal in 13 of 15 that did (7 if every adsorbate crowds every other, and 4 in RPBE), though two of those were only a Cu precursor's own decomposition. The count stayed at 13 until more of nitrogen's steps were added, which made it 14, but that came after these results had been seen, so the gain is no test. It grew the metal in just 2 of 12 more that had been set aside as poorer tests. It grew a conducting nitride in 2 of 10 that did, and only from 450 °C. Of 28 that gave an oxide, another nitride or nothing, it wrongly grew the conductor in 11 (4 with that crowding), and nothing in 14. With O₂ or O₃ as the only co-reactant, all 12 processes of Co, Cu, Ni and W really gave oxides, but it gave the metal in 7. It was off by a mean 122 K (23% of the absolute temperature; +89 K with its sign) in 11 lowest reported temperatures of growth, most of all on the nitrides, against 79 K for guessing their median. In 11 temperatures of decomposition, many only bounds and none on Cu or Ni, it was off by 264 K (51%; +264 K), or 135 K (26%; +84 K) with graphite, against 66 K. Those figures count as 650 °C the 2 that didn't grow below that, and the 7 that didn't decompose (1 with graphite)."], "members": [{"member": "W((CH3)3CN)2(N(CH3)2)2", "note": "Any metal from the precursor by itself grows at this compound face's rates, though it would soon cover the face, so such growth may be false. The precursor's carbon has no sink in the model's main runs, so any that stays shuts the face, and limits the growth by assumption. A lack of deposition by the precursor alone, or a window's upper end, is therefore no sign that it's stable. In the other limit, if its carbon can also become graphite with no barrier, which may be too easy, the precursor alone first goes on depositing at 600 °C in rev-vdW-DF2. Only bare C atoms and chains become graphite, so any other fragments can jam the face, and delay that by over 100 K. Near or below the simulated amounts of N*, DFT's layers rebuild the face or react, so their saturation is unsure, and a real face may go on reacting.", "rev-vdW-DF2": 0.0, "r²SCAN+rVV10": 0.0, "optB88-vdW": 0.0, "RPBE": 0.0}, {"member": "W(C6H6)2", "note": "The precursor's carbon has no sink in the model's main runs, so any that stays shuts the face, and limits the growth by assumption. A lack of deposition by the precursor alone, or a window's upper end, is therefore no sign that it's stable. In the other limit, if its carbon can also become graphite with no barrier, which may be too easy, the precursor alone first goes on depositing at 650 °C in rev-vdW-DF2. Only bare C atoms and chains become graphite, so any other fragments can jam the face, and delay that by over 100 K. ", "rev-vdW-DF2": 0.0, "r²SCAN+rVV10": 0.0, "optB88-vdW": 0.0, "RPBE": 0.0}, {"member": "W(CH3)6", "note": "Any metal from the precursor by itself grows at this compound face's rates, though it would soon cover the face, so such growth may be false. The precursor's carbon has no sink in the model's main runs, so any that stays shuts the face, and limits the growth by assumption. A lack of deposition by the precursor alone, or a window's upper end, is therefore no sign that it's stable. In the other limit, if its carbon can also become graphite with no barrier, which may be too easy, the precursor alone first goes on depositing at 275 °C in rev-vdW-DF2. Only bare C atoms and chains become graphite, so any other fragments can jam the face, and delay that by over 100 K. Near or below the simulated amounts of CHC*, DFT's layers rebuild the face or react, so their saturation is unsure, and a real face may go on reacting.", "rev-vdW-DF2": 0.0, "r²SCAN+rVV10": 0.0, "optB88-vdW": 0.0, "RPBE": 0.0}, {"member": "W(CO)6", "note": "Any metal from the precursor by itself grows at this compound face's rates, though it would soon cover the face, so such growth may be false. The precursor's carbon has no sink in the model's main runs, so any that stays shuts the face, and limits the growth by assumption. A lack of deposition by the precursor alone, or a window's upper end, is therefore no sign that it's stable. In the other limit, if its carbon can also become graphite with no barrier, which may be too easy, the precursor alone first goes on depositing at 250 °C in rev-vdW-DF2. Only bare C atoms and chains become graphite, so any other fragments can jam the face, and delay that by over 100 K.", "rev-vdW-DF2": 0.0, "r²SCAN+rVV10": 0.0, "optB88-vdW": 0.0, "RPBE": 0.0}, {"member": "WBr5", "note": "Any metal from the precursor by itself grows at this compound face's rates, though it would soon cover the face, so such growth may be false. WBr4 (which is assumed to be as volatile as WCl4) leaves as fast as its vapour pressure in the model allows at 150 °C in rev-vdW-DF2; 200 °C in optB88-vdW. That rate is an upper bound, and the pressure can be several powers of ten off, so any etching, onset or end of growth there is unsure. Near or below the simulated amounts of Br*, DFT's layers rebuild the face or react, so their saturation is unsure, and a real face may go on reacting.", "rev-vdW-DF2": 0.0, "r²SCAN+rVV10": 0.0, "optB88-vdW": 0.0, "RPBE": 0.0}, {"member": "WCl5", "note": "WCl4 leaves as fast as its vapour pressure in the model allows at 125 to 150 °C in rev-vdW-DF2; 75 °C in r²SCAN+rVV10; 175 °C in optB88-vdW. That rate is an upper bound, and the pressure can be several powers of ten off, so any etching, onset or end of growth there is unsure. Near or below the simulated amounts of Cl*, DFT's layers rebuild the face or react, so their saturation is unsure, and a real face may go on reacting.", "rev-vdW-DF2": 0.0, "r²SCAN+rVV10": 0.0, "optB88-vdW": 0.0, "RPBE": 0.0}, {"member": "WCl6", "note": "Near or below the simulated amounts of Cl*, DFT's layers rebuild the face or react, so their saturation is unsure, and a real face may go on reacting.", "rev-vdW-DF2": 0.0, "r²SCAN+rVV10": 0.0, "optB88-vdW": 0.0, "RPBE": 0.0}, {"member": "WF6", "note": "Near or below the simulated amounts of F*, DFT's layers rebuild the face or react, so their saturation is unsure, and a real face may go on reacting.", "rev-vdW-DF2": 0.0, "r²SCAN+rVV10": 0.0, "optB88-vdW": 0.0, "RPBE": 0.0}, {"member": "WO2Cl2", "note": "SiO leaves as fast as its vapour pressure in the model allows at 550 °C in rev-vdW-DF2; 600 to 650 °C in optB88-vdW; 425 °C in RPBE. That rate is an upper bound, and the pressure can be several powers of ten off, so any etching, onset or end of growth there is unsure. In rev-vdW-DF2 WO2Cl2's dose is over 10,000 times its vapour pressure at 50 °C, so it would probably just condense there. The model doesn't let it, so any growth there may be false. Near or below the simulated amounts of O*, DFT's layers rebuild the face or react, so their saturation is unsure, and a real face may go on reacting.", "rev-vdW-DF2": 0.0, "r²SCAN+rVV10": 0.0, "optB88-vdW": 0.0, "RPBE": 0.0}, {"member": "WOCl4", "note": "WOCl3 leaves as fast as its vapour pressure in the model allows at 150 °C in optB88-vdW. That rate is an upper bound, and the pressure can be several powers of ten off, so any etching, onset or end of growth there is unsure. Up to 400 °C the film is etched as WOCl3 in only some functionals (350 to 400 °C in rev-vdW-DF2; 375 to 400 °C in optB88-vdW), so that may be their error. Near or below the simulated amounts of O*, DFT's layers rebuild the face or react, so their saturation is unsure, and a real face may go on reacting.", "rev-vdW-DF2": 0.0, "r²SCAN+rVV10": 0.0, "optB88-vdW": 0.0, "RPBE": 0.0}, {"member": "WOF4", "note": "Near or below the simulated amounts of F* and O*, DFT's layers rebuild the face or react, so their saturation is unsure, and a real face may go on reacting.", "rev-vdW-DF2": 0.0, "r²SCAN+rVV10": 0.0, "optB88-vdW": 0.0, "RPBE": 0.0}], "agreement": {"margin": 25.0, "all methods but RPBE": {"on_each_member's_sign": {"agree": 0, "disagree": 0, "too_close_to_tell": 11}, "on_each_pair's_order": {"agree": 0, "disagree": 0, "too_close_to_tell": 55}}, "all methods": {"on_each_member's_sign": {"agree": 0, "disagree": 0, "too_close_to_tell": 11}, "on_each_pair's_order": {"agree": 0, "disagree": 0, "too_close_to_tell": 55}}, "r²SCAN+rVV10 against rev-vdW-DF2": {"on_each_member's_sign": {"agree": 0, "disagree": 0, "too_close_to_tell": 11}, "on_each_pair's_order": {"agree": 0, "disagree": 0, "too_close_to_tell": 55}, "mean_difference": 0.0, "mean_absolute_difference_as_percent_of_the_mean_size": null, "mean_absolute_difference_in_changes_between_members_as_percent_of_their_mean_size": null}, "optB88-vdW against rev-vdW-DF2": {"on_each_member's_sign": {"agree": 0, "disagree": 0, "too_close_to_tell": 11}, "on_each_pair's_order": {"agree": 0, "disagree": 0, "too_close_to_tell": 55}, "mean_difference": 0.0, "mean_absolute_difference_as_percent_of_the_mean_size": null, "mean_absolute_difference_in_changes_between_members_as_percent_of_their_mean_size": null}, "RPBE against rev-vdW-DF2": {"on_each_member's_sign": {"agree": 0, "disagree": 0, "too_close_to_tell": 11}, "on_each_pair's_order": {"agree": 0, "disagree": 0, "too_close_to_tell": 55}, "mean_difference": 0.0, "mean_absolute_difference_as_percent_of_the_mean_size": null, "mean_absolute_difference_in_changes_between_members_as_percent_of_their_mean_size": null}}}]}